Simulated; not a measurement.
{"reaction": "MoO2I2 + SiCl3 → MoO2I + SiCl3I", "what": "Abstraction in the gas: SiCl3 takes I from Mo.", "about": "One reaction of two uncharged molecules in the gas. The first is a precursor for atomic layer or chemical vapour deposition, a fragment of one or the product of its earlier exchanges, and the other a co-reactant, etchant, by-product or radical that it may meet. Such reactions run where doses overlap, and are only analogues of those on a surface. The reaction was listed by rule, so the same pair may react faster in another way, and its molecules may never have been made. Each is taken as a monomer, though some, such as BH3 and many of Al's, dimerise. Formulas show which atoms are joined, and no multiple bonds.", "method": {"program": "PySCF 2.15.1, in Gaussian basis sets with density fitting. Elements beyond Kr have scalar-relativistic core potentials, and lighter ones no relativity.", "search": "The learned potential OrbMol-v2 searched each molecule's shapes, conformers and spins. It sought the path from random guesses with the bonds half made, and by drawing the free molecules together, and followed each saddle down on both sides. Isomers of one complex are taken to interconvert freely.", "structures": "The lowest few forms of each molecule and the lowest path's saddles were relaxed in ωB97X-D3(BJ), in def2-TZVP with def2-SVP on C and H. So were that path's intermediates, and the reactants' complex and the deepest one where the potential binds them by over 34 kJ/mol, in one whole spin. That functional also gave the harmonic vibrations (by finite differences), the dipoles, the Mayer bond orders and the Hirshfeld charges, whose free atoms are spherical, spin-restricted Hartree–Fock ones.", "energies": "Single points on those structures in def2-TZVPD, with no counterpoise correction. ωB97M-V is the main method, and each molecule has the spin that is lowest in it. Open shells are unrestricted, and so is a singlet saddle, pair's complex or molecule with a partly filled d shell, where ωB97X-D3(BJ) finds that lower. Those states were tested for stability only in that functional, from which the others start. The d⁰ molecules of Cr, Ru and Os were tested too, unless a doubt says otherwise, but are taken as open shells only where all four functionals prefer that by 8 kJ/mol or more, since exact exchange favours it. Other singlet molecules are restricted and untested. r²SCAN has no exact exchange, and usually puts barriers too low. Spin–orbit coupling is left out, but for the levels of free O, OH and halogen atoms, which are from separate first-order PBE0 runs in our DFT code.", "CCSD(T)": "On restricted Hartree–Fock orbitals with a frozen core, in def2-TZVPP, plus MP2's change on going to def2-QZVPP. It isn't extrapolated to a complete basis. Transition metals' outer s and p shells, and the d shells of Ga to Br and In to I, are correlated in these valence bases with no counterpoise correction, which overbinds their saddles and complexes (by up to 26 kJ/mol, or 39%, in a few tests in MP2).", "thermal_terms": "Ideal gases at 1 bar, of rigid rotors with unscaled harmonic vibrations, each in one conformer. The entropy of modes under about 100 cm⁻¹ is damped by Grimme's formula. All the methods share these terms.", "rates": "Transition-state theory from the free reactants over each saddle, with Eckart's tunnelling. That is in series with their meeting, as hard spheres 5 Å across, and with the products' parting, by detailed balance with such a meeting (or for a single product, with its falling apart at kT/h). They're forward rates, in the limit of high pressure, with any complex in a steady state. An error of 10 kJ/mol changes one eightfold at 300 °C. The shared entropies' error can be tenfold too, and isn't in the spread."}, "known_errors": ["Against measurements on small molecules, ωB97M-V missed three of our five marks. Its reaction enthalpies are off by 7 kJ/mol on average (8%) in 27 cases with no transition metal, which passed, and by 20 (24%) in 14 with one, which missed. Its 16 rates of abstraction are off threefold on average, which passed. Its 12 other rates are off twentyfold, and their changes between like cases by 106%, which missed. The worst are its only two of transition metals: Ti(NMe2)4 with NH3 is ten million times too slow, for no known reason, and Fe(CO)4 with H2, which changes spin, 20,000 times too fast. Its 20 activation energies are off by 7 kJ/mol (42%), which missed. In that order CCSD(T), which lacks that Ti case, is off by 6%, 16%, elevenfold, eightfold and 21%. Four more cases have no calculated rate. Nearly all the rates are of silanes and germanes, and none is of Mo, W, Ru, Rh or Ir, nor of an exchange between centres, a silylation, an addition to an oxo or a transfer of O.", "DFT refines only the potential's lowest saddle for a stage, unless that fails. "], "molecules": {"MoO2I2": {"spin": "singlet", "reacting_bonds": ["Mo–I 2.57 Å, order 1.12"], "charges_e": ["Mo +0.75"], "dipole_D": 1.74, "symmetry_number": 2}, "SiCl3": {"spin": "doublet", "dipole_D": 0.59, "symmetry_number": 3}, "MoO2I": {"spin": "doublet", "charges_e": ["Mo +0.79"], "dipole_D": 2.28, "symmetry_number": 1}, "SiCl3I": {"spin": "singlet", "reacting_bonds": ["Si–I 2.39 Å, order 1.24"], "charges_e": ["Si +0.29"], "dipole_D": 0.48, "symmetry_number": 3}}, "reaction_enthalpy_at_298_K_kJ_mol": {"ωB97M-V": -43.8, "PW6B95-D3(BJ)": -17.4, "PBE0-D3(BJ)": -14.3, "r²SCAN-D4": 6.1, "CCSD(T)": -21.3, "range": "49.9 kJ/mol, 242% of their mean size", "signs": "differ"}, "of_which_zero_point_kJ_mol": -0.3, "reaction_entropy_at_298_K_J_mol_K": 9.7, "ωB97M-V_reaction_free_energy_at_1_bar_kJ_mol": {"100 °C": -47.4, "200 °C": -48.3, "300 °C": -49.2, "400 °C": -50.1}, "doubts": ["Some of these results are doubtful; see the notes after them."], "notes_on_the_results": {"doubts": ["In DFT the doublet path stops at an intermediate, and the rest of the way wasn't followed, so a higher saddle may have been missed.", "Its highest saddle lies below the free reactants in electronic energy, where transition-state theory overstates the rate. No barrier was sought on the way into the complex before it."]}, "run_times": ["search over shapes, conformers and spins, with the learned potential OrbMol-v2, 4 runs (4 to 5 atoms): 12 to 18 s each on 4 vCPUs (AMD EPYC).", "ωB97X-D3(BJ) relaxations and vibrations, and single points in four functionals, in PySCF, 2 runs (5 atoms): 157 to 438 s each on 8 vCPUs (AMD EPYC).", "ωB97X-D3(BJ) relaxations and vibrations, and single points in four functionals, in PySCF (4 atoms): 217 s on 4 vCPUs (AMD EPYC).", "ωB97X-D3(BJ) relaxations and vibrations, and single points in four functionals, in PySCF (4 atoms): 419 s on 16 vCPUs (AMD EPYC).", "search for a reaction's path, with the learned potential OrbMol-v2, 2 runs (9 atoms): 117 to 268 s each on 16 vCPUs (Intel Xeon).", "ωB97X-D3(BJ) saddle search and vibrations, and single points in four functionals, in PySCF (9 atoms): 4,291 s on 16 vCPUs (AMD EPYC).", "ωB97X-D3(BJ) relaxation of a complex, its vibrations, and single points in four functionals, in PySCF, 2 runs (9 atoms): 2,608 to 2,653 s each on 16 vCPUs (AMD EPYC).", "CCSD(T) in a triple-zeta basis, and MP2 in that and a quadruple-zeta one, in PySCF, 4 runs (4 to 5 atoms): 302 to 1,999 s each on 8 vCPUs (AMD EPYC)."]}